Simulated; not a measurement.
{"property": "segregation of a dopant, solute or vacancy to a planar fault", "host": "GaAs", "host_structure": "zinc-blende", "fault": "antiphase boundary on (1 1 0)", "guest": "O on a site of As, at a charge of +1", "series": ["Guests on sites of As at the antiphase boundary on (1 1 0) in zinc-blende GaAs"], "definition": "A segregation energy is that of the cell with the guest at a site, less that with it at the reference, 9.1 Å from the fault's middle. A negative one means that the fault binds the guest. The two elements change places across the boundary, so that as built like atoms bond, as many of each. As the clean fault relaxed, its two sides moved 0.3 Å sideways from the ideal structure's. The cell has a uniform background of opposite charge, and no free carriers. The record is for this charge alone, which needn't be the stable one.", "method": "r²SCAN in VASP 6.6.1, with plane waves and PAW, in a fixed periodic cell of 216 sites, in which the faults lie 18 Å apart and the guest 11.3 Å from its images. The learned potential PET-MAD, which knows no charge, relaxed 20 starts, with the guest or its neighbours pushed off each site. r²SCAN relaxed every atom, from each ideal site and from a form off it, and from six pushes of the guest or a neighbour, shaken and without symmetry. It took the PAW files As, Ga and O, and our own optimiser moved the atoms. Any Bader charges are critic2's, on VASP's grid, and any moments are within the PAW spheres. The plane waves had a cutoff of 500 eV, with Gaussian smearing of 0.01 eV, and energies are taken to zero width. The k-mesh was 2×2×1, shifted off Γ. Each final structure was run with and without spin, unless it had closed shells and a gap of over 0.4 eV, and the lower state kept. HSE06 and PBEsol repeated the main sites as single points on r²SCAN's structures, at 500 and 500 eV. The structures were scaled by 1.002 for PBEsol, which brings the pure host to that functional's own volume. HSE06 began from r²SCAN's spin, at the one k-point (¼, ¼, ¼) and with a coarser grid for the orbitals, and its energies add r²SCAN's change from those to its own mesh and grid. There is no spin–orbit coupling, and no vibration or temperature. Neighbours are listed out to 3.00 Å, or to 1.22 times the nearest one's distance if that is more. The clean fault's and the perfect crystal's values are from smaller cells, with their own meshes and cutoffs. VASP's warning BRMIX is harmless where it comes from starting a charged cell with neutral atoms' densities.", "known_errors": "No segregation energy has been checked against a measurement. Wider or longer cells moved ten guests' energies by 0.003 eV (3%) on average, and at most by 0.019. A search with about three times the starts, and harder shakes, changed one of 32 cases drawn at random by over 0.01 eV: an interstitial H, by 0.08. None of those guests had a lone pair. Any checks and tests that are quoted were made in another program, our DFT code, on like cells. On 33 cases in semiconductors, the two programs' segregation energies differed on average by 0.005 eV (2%) in r²SCAN and 0.004 (2%) in HSE06, and at most by 0.04 of 1.5 eV.", "doubts": ["Some of these results are doubtful; see the notes after them."], "segregation_energy_on_the_site_nearest_the_fault's_middle_eV": {"r2SCAN": -0.053, "HSE06": 0.371, "PBEsol": -0.155}, "agreement": "The methods disagree on the sign. They span 0.526, or 273% of their mean size.", "lowest_site_near_the_fault": {"height_ang": -3.04, "segregation_energy_eV": {"r2SCAN": -0.237, "HSE06": -0.233, "PBEsol": -0.225}}, "sites": [{"height_ang": -1.05, "segregation_energy_eV": {"r2SCAN": -0.053, "HSE06": 0.371, "PBEsol": -0.155}, "r2SCAN": {"without_the_guest": {"neighbours_ang": "1 As at 2.452, 2 Ga at 2.480, 1 Ga at 2.487"}, "neighbours_ang": "1 Ga at 1.949, 2 Ga at 1.985", "move_off_the_site_ang": 0.81, "bader_charge_e": -1.2, "gap_on_a_mesh_that_misses_the_band_edges_eV": 0.04}}, {"height_ang": -3.04, "segregation_energy_eV": {"r2SCAN": -0.237, "HSE06": -0.233, "PBEsol": -0.225}, "r2SCAN": {"without_the_guest": {"neighbours_ang": "1 Ga at 2.446, 2 Ga at 2.452, 1 Ga at 2.460"}, "neighbours_ang": "2 Ga at 1.998, 1 Ga at 2.028", "move_off_the_site_ang": 0.46, "bader_charge_e": -1.2, "gap_on_a_mesh_that_misses_the_band_edges_eV": 0.78}}, {"height_ang": -5.02, "segregation_energy_eV": {"r2SCAN": 0.002}, "r2SCAN": {"without_the_guest": {"neighbours_ang": "2 Ga at 2.456, 2 Ga at 2.465"}, "neighbours_ang": "1 Ga at 2.013, 2 Ga at 2.021", "move_off_the_site_ang": 0.47, "bader_charge_e": -1.2, "gap_on_a_mesh_that_misses_the_band_edges_eV": 0.73}}, {"height_ang": -7.05, "segregation_energy_eV": {"r2SCAN": -0.094}, "r2SCAN": {"without_the_guest": {"neighbours_ang": "4 Ga at 2.453"}, "neighbours_ang": "3 Ga at 2.014", "move_off_the_site_ang": 0.48, "bader_charge_e": -1.2, "gap_on_a_mesh_that_misses_the_band_edges_eV": 0.82}}, {"height_ang": 9.05, "role": "the reference", "stands_at_eV": 0.0, "r2SCAN": {"without_the_guest": {"neighbours_ang": "2 Ga at 2.456, 2 Ga at 2.461"}, "neighbours_ang": "1 Ga at 2.015, 2 Ga at 2.021", "move_off_the_site_ang": 0.47, "bader_charge_e": -1.2, "gap_on_a_mesh_that_misses_the_band_edges_eV": 0.8}}], "clean_fault_r2SCAN": {"energy_mJ_per_m2": 497, "expansion_along_the_normal_ang": 0.044, "volume_for_each_site_ang3": 22.86}, "perfect_crystal_r2SCAN": {"space_group": "F-43m (216)", "unstrained_cell_to_which_the_indices_refer": {"a_ang": 5.672, "b_ang": 5.672, "c_ang": 5.672, "alpha": 90.0, "beta": 90.0, "gamma": 90.0}, "bulk_modulus_at_fixed_shape_and_sites_GPa": 74, "unstrained_gap_on_its_own_denser_mesh_eV": 0.98}, "structures_r2SCAN": {"about": "The atoms are those nearest the guest, in Å from it, with z along the fault's normal.", "cell_ang": [[0.0, 11.344, 0.0], [-12.032, 0.0, 0.0], [0.0, 0.0, 36.183]], "at_a_height_of_-1.05_ang": ["O 0.000 0.000 0.000", "Ga -0.001 1.547 -1.185", "Ga -1.633 -0.892 0.689", "Ga 1.633 -0.893 0.689", "As 0.000 1.491 2.701", "As -0.001 0.372 -3.324", "As -1.995 -2.385 -1.270", "As 1.994 -2.385 -1.270", "As 1.934 3.156 -1.188", "As -1.935 3.156 -1.188", "As 3.899 0.359 0.731", "As -3.899 0.359 0.731", "Ga -2.008 -1.027 -3.304", "Ga 2.006 -1.027 -3.304", "Ga 0.000 -3.803 -1.291", "Ga -1.875 -2.399 2.652", "Ga 1.875 -2.399 2.652", "Ga -1.862 3.040 2.788", "Ga 1.862 3.040 2.788"], "at_the_reference": ["O 0.000 0.000 0.000", "Ga 1.434 1.416 -0.001", "Ga -0.269 -1.019 -1.725", "Ga -0.269 -1.020 1.724", "Ga -2.776 1.940 -0.001", "As 3.591 0.230 -0.001", "As 1.642 -2.547 -1.963", "As 1.642 -2.547 1.961", "As -2.311 -2.465 1.921", "As -2.311 -2.464 -1.922", "As 1.542 3.000 1.932", "As 1.542 3.000 -1.934", "As -0.376 0.273 3.875", "As -0.377 0.272 -3.876", "Ga 1.647 -3.996 -0.001", "Ga 3.660 -1.159 2.019", "Ga 3.660 -1.160 -2.021", "As -2.405 3.135 2.037", "As -2.406 3.135 -2.038", "As -4.476 0.245 -0.001"]}, "notes_on_the_results": {"doubts": ["The two farthest sites differ by 0.094 eV, or 40% of the largest energy near the fault, so the reference is that uncertain.", "At some sites the cell has almost no gap, so a level is partly filled, and the guest needn't have the cell's charge."]}, "run_times": ["r²SCAN relaxation of the perfect crystal, in VASP (2 atoms): 119 s on 16 vCPUs (AMD EPYC).", "a search of a boundary's structures on the learned potential PET-MAD (36 atoms): 44 s on 16 vCPUs (AMD EPYC).", "r²SCAN relaxation of a fault, with single points of it and of the perfect crystal, in VASP (36 atoms): 2,932 s on 32 vCPUs (AMD EPYC).", "a search of a guest's sites and forms on the learned potential PET-MAD (216 atoms): 73 s on 16 vCPUs (AMD EPYC).", "r²SCAN runs of the wide cell without a guest, in VASP, 2 runs (216 atoms): 838 to 3,442 s each on 32 vCPUs (Intel Xeon).", "r²SCAN relaxation and single point of a guest at one site, in VASP, 40 runs (216 atoms): 6,933 to 35,166 s each on 32 vCPUs (AMD EPYC, Intel Xeon).", "HSE06 single points on r²SCAN's structures, in VASP, 3 runs (216 atoms): 6,008 to 6,307 s each on 32 vCPUs (AMD EPYC, Intel Xeon).", "PBEsol search for the perfect crystal's volume, in VASP (2 atoms): 22 s on 16 vCPUs (Intel Xeon).", "PBEsol single points on r²SCAN's structures, in VASP, 3 runs (216 atoms): 637 to 2,610 s each on 32 vCPUs (Intel Xeon)."]}